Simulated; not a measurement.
{"series": "Adsorption of the methylchlorosilanes on bare monoclinic ZrO₂(-111)", "what_changes": "the number of Cl", "about": "These values are gathered from the members' own records, and the series may have further members that aren't given here. A pair of members is compared in the methods that have both. The methods disagree on it if two put it in opposite orders, each by more than any stated margin, and it's otherwise too close to tell if one is within that margin. Signs are counted likewise. A percentage is null where the mean size is within the margin. Agreement between methods doesn't show that they're right.", "quantities": [{"quantity": "adsorption energy, in eV", "methods_and_checks": ["Plane-wave PAW DFT, with one adsorbate in a periodic slab's cell. A learned potential proposed the poses, r²SCAN+rVV10 relaxed the best, and the other functionals took its lowest structure, which they relaxed again on metals and left as it was elsewhere, so another form may be lower in them. Each value is for the lowest structure found in which the adsorbate stays whole, counted from the clean slab and the free adsorbate, and is negative for binding. A member that reacted in every start, or in effect in its lowest structure, is missing. Reactions weren't searched for and no barrier was calculated, so a member with no remark on a lower product may be only metastable too. Members can also differ in their cell, as each one's coverage shows, and unlike surfaces in their slab's thickness and in how fully they're ended."], "members": [{"member": "SiMe4", "note": "0.8 per nm²; H partly bonded to the surface's Zr at 2.62 Å; its class is unchecked against measurements", "r²SCAN+rVV10": -0.67, "rev-vdW-DF2": -0.52, "RPBE-D3": -0.58, "HSE06-D3": -0.82, "ωB97M-V": -0.73}, {"member": "SiMe3Cl", "note": "0.8 per nm²; Cl bonded to the surface's Zr at 2.99 Å; the search also met a lower product of a reaction, at -2.46 eV in r²SCAN+rVV10; its class is unchecked against measurements", "r²SCAN+rVV10": -0.84, "rev-vdW-DF2": -0.69, "RPBE-D3": -0.64, "HSE06-D3": -1.0, "ωB97M-V": -0.91}, {"member": "SiMe2Cl2", "note": "0.8 per nm²; Cl bonded to the surface's Zr at 2.98 Å; the search also met a lower product of a reaction, at -2.79 eV in r²SCAN+rVV10; its class is unchecked against measurements", "r²SCAN+rVV10": -0.87, "rev-vdW-DF2": -0.68, "RPBE-D3": -0.63, "HSE06-D3": -1.03, "ωB97M-V": -0.95}, {"member": "SiMeCl3", "note": "0.8 per nm²; Cl bonded to the surface's Zr at 2.66 Å; the search also met a lower product of a reaction, at -2.95 eV in r²SCAN+rVV10; its class is unchecked against measurements", "r²SCAN+rVV10": -1.46, "rev-vdW-DF2": -1.18, "RPBE-D3": -0.92, "HSE06-D3": -1.75, "ωB97M-V": -1.6}, {"member": "SiCl4", "note": "0.8 per nm²; Si bonded to the surface's O at 1.68 Å; the search also met a lower product of a reaction, at -2.92 eV in r²SCAN+rVV10; its class is unchecked against measurements", "r²SCAN+rVV10": -1.73, "rev-vdW-DF2": -1.43, "RPBE-D3": -1.14, "HSE06-D3": -2.04, "ωB97M-V": -1.87}], "agreement": {"margin": 0.05, "all methods": {"on_each_member's_sign": {"agree": 5, "disagree": 0}, "on_each_pair's_order": {"agree": 8, "disagree": 0, "too_close_to_tell": 2}}, "rev-vdW-DF2 against r²SCAN+rVV10": {"on_each_member's_sign": {"agree": 5, "disagree": 0}, "on_each_pair's_order": {"agree": 9, "disagree": 0, "too_close_to_tell": 1}, "mean_difference": 0.214, "mean_absolute_difference_as_percent_of_the_mean_size": 19.2, "mean_absolute_difference_in_changes_between_members_as_percent_of_their_mean_size": 15.7}, "RPBE-D3 against r²SCAN+rVV10": {"on_each_member's_sign": {"agree": 5, "disagree": 0}, "on_each_pair's_order": {"agree": 8, "disagree": 0, "too_close_to_tell": 2}, "mean_difference": 0.332, "mean_absolute_difference_as_percent_of_the_mean_size": 29.8, "mean_absolute_difference_in_changes_between_members_as_percent_of_their_mean_size": 48.9}, "HSE06-D3 against r²SCAN+rVV10": {"on_each_member's_sign": {"agree": 5, "disagree": 0}, "on_each_pair's_order": {"agree": 9, "disagree": 0, "too_close_to_tell": 1}, "mean_difference": -0.214, "mean_absolute_difference_as_percent_of_the_mean_size": 19.2, "mean_absolute_difference_in_changes_between_members_as_percent_of_their_mean_size": 16.4}, "ωB97M-V against r²SCAN+rVV10": {"on_each_member's_sign": {"agree": 5, "disagree": 0}, "on_each_pair's_order": {"agree": 9, "disagree": 0, "too_close_to_tell": 1}, "mean_difference": -0.098, "mean_absolute_difference_as_percent_of_the_mean_size": 8.8, "mean_absolute_difference_in_changes_between_members_as_percent_of_their_mean_size": 8.4}}}]}